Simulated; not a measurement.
{"subject": "Diffusion of C along the Σ13 (320)[001] symmetric tilt boundary of Cu (fcc)", "series": ["Solutes and the host's own atoms diffusing along the Σ13 (320)[001] symmetric tilt boundary of Cu (fcc), in which the moving element changes", "Diffusion of C along grain boundaries of Cu (fcc), in which the boundary changes", "Diffusion of C along the Σ13 (320)[001] symmetric tilt boundary of metals, in which the host changes"], "method": "Plane-wave PAW r²SCAN, at a cutoff of 450 eV, with no spin–orbit coupling, zero-point energy, tunnelling or entropy. The periodic cell has 150 sites and one defect, 8.4 Å from its images. Its size is fixed, as are the atoms at its second boundary, 12.6 Å away. The perfect crystal's cell has 108 sites, and meshes that are about as dense. A learned potential proposed the defect's forms and the hops between them, some of several atoms at once, within about 4.5 Å of the boundary. An optimiser of ours then relaxed on r²SCAN's forces the forms that might be lowest, and the forms and saddles of the lowest routes, aiming at 0.03 eV/Å, on 6 k-points and with a Gaussian smearing of 0.25 eV. Those runs had no spin. Hops in which atoms pass from site to site in a ring round the cell were left out. Each relaxed hop was traced from end to end, in steps that move no atom by more than about 1 Å, so a short one may have no points but its ends and its top. No frequencies were calculated. Each energy is a single point on 35 k-points, with a search for lower electronic states, extrapolated from a smearing of 0.15 eV. There the program solves a few k-points and interpolates to the rest, and the search's trials take a coarser mesh. The other methods are such single points on r²SCAN's deciding structures, on 35 k-points, scaled to their own volume of Cu: PBEsol (390 eV, lengths × 0.9964) and RPBE (390 eV, lengths × 1.0269). Lengths, charges and moments are r²SCAN's. A route is a chain of hops that carries C on without end, at least partly along the named direction, and its migration barrier is its highest point over that defect's lowest form. Each activation energy counts from the lowest state in its own cell, so where the boundary binds the mover it can have a higher one than the crystal and still carry more. An activation energy adds the cost of forming that defect from the lowest state of C in the same cell, with the host's atoms taken from or given to the perfect crystal. C was made to travel only as an interstitial.", "known_errors": "In random cases without a gap, a second search, twice as hard and on another potential, changed the easiest direction's value by 0.03 eV on average (2% of the mean value), and by over 0.1 eV in 4 of 32, and the other direction's by 0.02 eV on average (1% of the mean value), and by over 0.1 eV in 3 of 32. In tests, mostly of metals' grain boundaries, a new search in a cell of about twice the area changed the easiest direction's value by 0.15 eV on average (8% of the mean value), and by over 0.1 eV in 7 of 12, and the other direction's by 0.13 eV on average (6% of the mean value), and by over 0.1 eV in 3 of 11. One ordered boundary or interface at 0 K isn't a real one, which is more disordered and has many routes.", "lab_check": "This sort missed its lab check, of activation energies in metals. Differences between guests in one metal were off by 0.41 eV, or 148% of their measured size. Differences between metals' self-diffusion were off by 0.50 eV, or 54% of their measured size. Most guests' measurements are of the triple product, which includes segregation, and were compared with the route's top over the guest in the perfect crystal. The median of three of our higher-energy boundaries stood for a polycrystal. Each was taken in its easiest direction, though a real polycrystal needs the harder ones too.", "clean_boundary": {"method": "r²SCAN", "crystal": "fcc", "sigma": 13, "disorientation_deg": 22.62, "energy_J_m2": 0.842, "excess_volume_A": 0.23, "work_of_separation_J_m2": 3.01, "roomiest_hole_radius_A": 1.97, "roomiest_hole_radius_in_the_bulk_A": 1.79, "repeat_in_coincidence_cells": 1, "found_by": "A search of 3,648 trials on interatomic potentials, ranked by the learned PET-MAD, varied the grains' slide, the boundary's number of atoms and its repeat, at the crystal's composition. r²SCAN relaxed the lowest candidates, and this is the lowest of those that ended soundly, or the simplest that ties with it. Another form lies within 3% of its energy."}, "in_the_perfect_crystal": [{"defect": "C on a site", "searched": {"PET-MAD": {"starts": 5, "forms": 1}, "r²SCAN": {"forms": 1}}, "forms": [{"form": "A", "C": {"neighbours_A": {"Cu": [1.89, 1.89, 1.89, 1.89, 2.04]}, "next_atom_beyond_those_A": 2.96, "Voronoi_volume_A3": 9.7, "from_the_nearest_Cu_site_A": 1.55, "Bader_charge_e": -0.89}, "over_the_lowest_form_eV": {"r²SCAN": 0.0}}], "lowest_form_over_the_lowest_state_of_C_here_eV": {"r²SCAN": 1.0, "PBEsol": 1.09, "RPBE": 0.93}}, {"defect": "C as an interstitial", "searched": {"PET-MAD": {"starts": 19, "forms": 1, "paths": 3}, "r²SCAN": {"forms": 1, "paths": 1}}, "forms": [{"form": "A", "C": {"neighbours_A": {"Cu": [1.9, 1.91, 1.91, 1.91, 1.91, 1.91]}, "next_atom_beyond_those_A": 3.13, "Voronoi_volume_A3": 6.9, "Bader_charge_e": -1.01}, "over_the_lowest_form_eV": {"r²SCAN": 0.0}}], "lowest_form_over_the_lowest_state_of_C_here_eV": {"r²SCAN": 0.0, "PBEsol": 0.0, "RPBE": 0.0}, "main_hops": [{"hop": 1, "between_forms": ["A", "A"], "atoms_that_move_A": [["C", 2.53]], "C_at_the_top": {"neighbours_A": {"Cu": [1.78, 1.78, 2.07, 2.07, 2.08, 2.08]}, "next_atom_beyond_those_A": 2.88, "Voronoi_volume_A3": 7.6, "Bader_charge_e": -0.94}, "top_over_its_two_ends_eV": {"r²SCAN": [1.16, 1.16]}, "top_over_the_lowest_form_eV": {"r²SCAN": 1.16}}], "lowest_route_in_any_direction": {"hops_in_a_repeat": 1, "repeat_A": 2.53, "highest_hop": 1, "migration_barrier_eV": {"r²SCAN": 1.16, "PBEsol": 1.2, "RPBE": 1.06}}}], "at_the_boundary": [{"defect": "C on a site", "searched": {"PET-MAD": {"starts": 26, "forms": 9}, "r²SCAN": {"forms": 1}}, "forms": [{"form": "A", "C": {"height_A": 1.32, "neighbours_A": {"Cu": [2.08, 2.11, 2.13, 2.18, 2.18, 2.19, 2.2, 2.33, 2.36]}, "next_atom_beyond_those_A": 3.08, "Voronoi_volume_A3": 8.3, "from_the_nearest_Cu_site_A": 0.44, "Bader_charge_e": -1.03}, "over_the_lowest_form_eV": {"r²SCAN": 0.0}}], "lowest_form_over_the_lowest_state_of_C_here_eV": {"r²SCAN": 0.14, "PBEsol": 0.1, "RPBE": 0.22}}, {"defect": "C as an interstitial", "searched": {"PET-MAD": {"starts": 72, "forms": 14, "paths": 112}, "r²SCAN": {"forms": 6, "paths": 7, "further_tops_looked_at": 8}}, "forms": [{"form": "A", "C": {"height_A": 0.0, "neighbours_A": {"Cu": [1.95, 1.95, 1.98, 1.98, 1.98, 1.98]}, "next_atom_beyond_those_A": 3.21, "Voronoi_volume_A3": 8.0, "Bader_charge_e": -0.98}, "over_the_lowest_form_eV": {"r²SCAN": 0.0}}, {"form": "B", "C": {"height_A": 0.0, "neighbours_A": {"Cu": [2.02, 2.03, 2.07, 2.14, 2.14, 2.15, 2.15]}, "next_atom_beyond_those_A": 2.55, "Voronoi_volume_A3": 8.3, "Bader_charge_e": -0.99}, "over_the_lowest_form_eV": {"r²SCAN": 0.02}}, {"form": "C", "C": {"height_A": 1.19, "neighbours_A": {"Cu": [1.92, 1.92, 1.92, 1.93, 1.94, 2.04]}, "next_atom_beyond_those_A": 2.99, "Voronoi_volume_A3": 7.4, "Bader_charge_e": -1.0}, "over_the_lowest_form_eV": {"r²SCAN": 0.41}}, {"form": "D", "C": {"height_A": 0.0, "neighbours_A": {"Cu": [1.89, 1.89, 1.89, 1.89, 1.9, 1.9]}, "next_atom_beyond_those_A": 3.07, "Voronoi_volume_A3": 6.8, "Bader_charge_e": -1.02}, "over_the_lowest_form_eV": {"r²SCAN": 0.62}}, {"form": "E", "C": {"height_A": 2.32, "neighbours_A": {"Cu": [1.89, 1.9, 1.9, 1.9, 1.91, 1.97]}, "next_atom_beyond_those_A": 2.97, "Voronoi_volume_A3": 7.0, "Bader_charge_e": -0.99}, "over_the_lowest_form_eV": {"r²SCAN": 0.79}}, {"form": "F", "C": {"height_A": 1.06, "neighbours_A": {"Cu": [2.07, 2.07, 2.08, 2.1, 2.16, 2.18, 2.24, 2.48, 2.51]}, "next_atom_beyond_those_A": 3.18, "Voronoi_volume_A3": 8.4, "Bader_charge_e": -0.99}, "host_atoms_well_off_their_sites": 2, "over_the_lowest_form_eV": {"r²SCAN": 1.12}}], "lowest_form_over_the_lowest_state_of_C_here_eV": {"r²SCAN": 0.0, "PBEsol": 0.0, "RPBE": 0.0}, "main_hops": [{"hop": 1, "between_forms": ["B", "B"], "atoms_that_move_A": [["C", 3.56]], "C_at_the_top": {"height_A": 0.1, "neighbours_A": {"Cu": [1.85, 1.9, 1.91, 2.03, 2.11, 2.22]}, "next_atom_beyond_those_A": 2.61, "Voronoi_volume_A3": 8.3, "Bader_charge_e": -0.92}, "top_over_its_two_ends_eV": {"r²SCAN": [0.74, 0.74]}, "top_over_the_lowest_form_eV": {"r²SCAN": 0.75}}, {"hop": 2, "between_forms": ["B", "F"], "atoms_that_move_A": [["C", 2.26], ["Cu", 1.81], ["Cu", 0.87]], "C_at_the_top": {"height_A": 0.82, "neighbours_A": {"Cu": [1.88, 1.89, 1.94, 2.01, 2.02, 2.29]}, "next_atom_beyond_those_A": 2.7, "Voronoi_volume_A3": 8.4, "Bader_charge_e": -0.91}, "top_over_its_two_ends_eV": {"r²SCAN": [1.16, 0.06]}, "top_over_the_lowest_form_eV": {"r²SCAN": 1.17}}, {"hop": 3, "between_forms": ["E", "D"], "atoms_that_move_A": [["C", 2.33]], "C_at_the_top": {"height_A": 1.41, "neighbours_A": {"Cu": [1.85, 1.86, 2.0, 2.0, 2.14, 2.15]}, "next_atom_beyond_those_A": 2.62, "Voronoi_volume_A3": 7.8, "Bader_charge_e": -0.96}, "top_over_its_two_ends_eV": {"r²SCAN": [0.39, 0.56]}, "top_over_the_lowest_form_eV": {"r²SCAN": 1.18}}, {"hop": 4, "between_forms": ["F", "D"], "atoms_that_move_A": [["Cu", 1.7], ["C", 1.31], ["Cu", 0.91]], "C_at_the_top": {"height_A": 0.83, "neighbours_A": {"Cu": [1.93, 1.96, 2.02, 2.06, 2.06, 2.19]}, "next_atom_beyond_those_A": 2.44, "Voronoi_volume_A3": 8.3, "Bader_charge_e": -0.96}, "top_over_its_two_ends_eV": {"r²SCAN": [0.11, 0.61]}, "top_over_the_lowest_form_eV": {"r²SCAN": 1.22}}, {"hop": 5, "between_forms": ["E", "C"], "atoms_that_move_A": [["C", 2.63]], "C_at_the_top": {"height_A": 1.87, "neighbours_A": {"Cu": [1.83, 1.84, 2.01, 2.01, 2.02, 2.05]}, "next_atom_beyond_those_A": 2.79, "Voronoi_volume_A3": 7.7, "Bader_charge_e": -0.95}, "top_over_its_two_ends_eV": {"r²SCAN": [0.44, 0.82]}, "top_over_the_lowest_form_eV": {"r²SCAN": 1.23}}], "lowest_route_along_[001]": {"hops_in_a_repeat": 1, "repeat_A": {"[001]": 3.58, "[2-30]": 0.0}, "highest_hop": 1, "migration_barrier_eV": {"r²SCAN": 0.75, "PBEsol": 0.79, "RPBE": 0.65}}, "lowest_route_along_[2-30]": {"hops_in_a_repeat": 6, "repeat_A": {"[001]": 1.79, "[2-30]": 6.45}, "highest_hop": 5, "migration_barrier_eV": {"r²SCAN": 1.23, "PBEsol": 1.28, "RPBE": 1.1}}}], "result": {"in the perfect crystal": {"carried_in_r²SCAN_by": "C as an interstitial", "activation_energy_eV": {"r²SCAN": 1.16, "PBEsol": 1.2, "RPBE": 1.06}}, "along [001]": {"carried_in_r²SCAN_by": "C as an interstitial", "activation_energy_eV": {"r²SCAN": 0.75, "PBEsol": 0.79, "RPBE": 0.65}}, "along [2-30]": {"carried_in_r²SCAN_by": "C as an interstitial", "activation_energy_eV": {"r²SCAN": 1.23, "PBEsol": 1.28, "RPBE": 1.1}}, "segregation_energy_eV_negative_if_bound": {"r²SCAN": -0.7, "PBEsol": -0.73, "RPBE": -0.5}, "easiest_top_over_the_lowest_state_in_the_perfect_crystal_eV": {"r²SCAN": 0.05, "PBEsol": 0.05, "RPBE": 0.14}, "easiest_direction_less_the_perfect_crystal_eV": {"r²SCAN": -0.41, "PBEsol": -0.41, "RPBE": -0.41}, "agreement": "The methods agree on the sign. In r²SCAN, PBEsol and RPBE the activation energy is lower along the boundary. They span 0.00 eV, or 0% of the largest.", "with_the_segregation_energy_counted": {"about": "That difference plus the segregation energy is the change in the activation energy of the flux of C, while it's dilute and in equilibrium with the perfect crystal. A strongly bound one soon fills its sites, and then gains less.", "easiest_direction_less_the_perfect_crystal_eV": {"r²SCAN": -1.11, "PBEsol": -1.14, "RPBE": -0.92}, "agreement": "The methods agree on the sign. In r²SCAN, PBEsol and RPBE that flux has a lower activation energy along the boundary. They span 0.22 eV, or 19% of the largest."}, "log10_rates": {"about": "The common logarithm of (kT/h) exp(−E/kT), per second, with that activation energy as E. The prefactor is assumed, and entropies and correlation are left out, so it may be off by a few powers of ten.", "at_100_C": {"easiest direction": {"r²SCAN": 2.8, "PBEsol": 2.2, "RPBE": 4.1, "spread": 1.9}, "perfect crystal": {"r²SCAN": -2.8, "PBEsol": -3.3, "RPBE": -1.4, "spread": 1.9}}, "at_400_C": {"easiest direction": {"r²SCAN": 7.5, "PBEsol": 7.2, "RPBE": 8.3, "spread": 1.1}, "perfect crystal": {"r²SCAN": 4.5, "PBEsol": 4.2, "RPBE": 5.2, "spread": 1.0}}}}, "structures": {"of": "C as an interstitial, at the boundary, relaxed in r²SCAN", "cell_A": [[5.3635, 6.4461, 0.0], [-5.3635, 6.4461, 0.0], [0.0, 0.0, 25.2424]], "boundary_at_z_A": 12.62, "symbols": "Cu Cu Cu Cu Cu Cu Cu Cu Cu Cu Cu Cu Cu Cu Cu Cu Cu Cu Cu Cu Cu Cu Cu Cu Cu Cu Cu Cu Cu Cu Cu Cu Cu Cu Cu Cu Cu Cu Cu Cu Cu Cu Cu Cu Cu Cu Cu Cu Cu Cu Cu Cu Cu Cu Cu Cu Cu Cu Cu Cu Cu Cu Cu Cu Cu Cu Cu Cu Cu Cu Cu Cu Cu Cu Cu Cu Cu Cu Cu Cu Cu Cu Cu Cu Cu Cu Cu Cu Cu Cu Cu Cu Cu Cu Cu Cu Cu Cu Cu Cu Cu Cu Cu Cu Cu Cu Cu Cu Cu Cu Cu Cu Cu Cu Cu Cu Cu Cu Cu Cu Cu Cu Cu Cu Cu Cu Cu Cu Cu Cu Cu Cu Cu Cu Cu Cu Cu Cu Cu Cu Cu Cu Cu Cu Cu Cu Cu Cu Cu Cu C", "lowest_form_A": [[-0.0, 8.95, 0.0], [1.79, 12.72, 0.0], [-0.0, 11.37, 1.13], [1.79, 7.45, 1.27], [1.79, 9.88, 1.74], [1.79, 9.88, 23.51], [1.79, 7.45, 23.97], [-0.0, 11.37, 24.11], [1.79, 2.5, 0.0], [3.58, 6.27, 0.0], [1.79, 4.93, 1.13], [3.58, 1.01, 1.27], [3.58, 3.43, 1.74], [3.58, 3.43, 23.51], [3.58, 1.01, 23.97], [1.79, 4.93, 24.11], [3.58, 8.95, 0.0], [5.36, 12.72, 0.0], [3.58, 11.37, 1.13], [5.36, 7.45, 1.27], [5.36, 9.88, 1.74], [5.36, 9.88, 23.51], [5.36, 7.45, 23.97], [3.58, 11.37, 24.11], [1.79, 12.4, 2.45], [0.0, 8.45, 2.71], [-0.0, 10.87, 3.43], [1.79, 6.96, 3.81], [1.79, 9.4, 4.28], [1.79, 11.89, 4.87], [0.0, 7.94, 5.25], [0.0, 10.39, 5.85], [-1.79, 6.44, 6.3], [1.79, 8.92, 6.75], [1.79, 11.38, 7.34], [-0.0, 7.43, 7.72], [0.0, 9.9, 8.32], [0.0, 12.36, 8.79], [1.79, 8.43, 9.17], [1.79, 10.87, 9.87], [0.0, 6.92, 10.15], [0.02, 9.43, 10.85], [0.03, 11.86, 11.34], [1.79, 7.94, 11.48], [-0.01, 6.61, 12.62], [1.79, 10.35, 12.62], [1.79, 7.94, 13.76], [0.03, 11.86, 13.9], [0.02, 9.44, 14.4], [0.0, 6.92, 15.09], [1.79, 10.87, 15.38], [1.79, 8.43, 16.08], [0.0, 12.36, 16.45], [0.0, 9.9, 16.93], [-0.0, 7.43, 17.52], [1.79, 11.38, 17.9], [1.79, 8.92, 18.49], [-1.79, 6.44, 18.94], [0.0, 10.39, 19.39], [0.0, 7.94, 19.99], [1.79, 11.89, 20.37], [1.79, 9.4, 20.97], [1.79, 6.96, 21.43], [0.0, 10.87, 21.81], [0.0, 8.45, 22.53], [1.79, 12.4, 22.8], [3.58, 5.95, 2.45], [1.79, 2.0, 2.71], [1.79, 4.43, 3.44], [3.58, 0.51, 3.81], [3.58, 2.96, 4.28], [3.58, 5.44, 4.88], [1.79, 1.49, 5.25], [1.79, 3.95, 5.85], [0.0, -0.01, 6.3], [3.58, 2.48, 6.75], [3.58, 4.93, 7.34], [1.79, 0.98, 7.73], [1.79, 3.46, 8.33], [1.79, 5.91, 8.79], [3.58, 2.0, 9.17], [3.6, 4.42, 9.86], [1.79, 0.48, 10.16], [1.79, 2.98, 10.9], [1.79, 5.45, 11.31], [3.6, 1.47, 11.48], [1.79, 0.17, 12.62], [3.73, 3.88, 12.62], [3.6, 1.47, 13.76], [1.79, 5.45, 13.93], [1.79, 2.98, 14.35], [1.79, 0.48, 15.08], [3.6, 4.42, 15.38], [3.58, 2.0, 16.07], [1.79, 5.91, 16.46], [1.79, 3.46, 16.91], [1.79, 0.98, 17.52], [3.58, 4.93, 17.9], [3.58, 2.48, 18.49], [0.0, -0.01, 18.94], [1.79, 3.95, 19.39], [1.79, 1.49, 19.99], [3.58, 5.44, 20.36], [3.58, 2.96, 20.96], [3.58, 0.51, 21.43], [1.79, 4.43, 21.81], [1.79, 2.0, 22.53], [3.58, 5.95, 22.79], [5.36, 12.4, 2.45], [3.58, 8.45, 2.71], [3.58, 10.87, 3.43], [5.36, 6.96, 3.81], [5.36, 9.4, 4.28], [5.36, 11.89, 4.88], [3.57, 7.94, 5.25], [3.58, 10.39, 5.85], [1.79, 6.43, 6.3], [5.36, 8.92, 6.75], [5.36, 11.38, 7.34], [3.58, 7.43, 7.72], [3.57, 9.9, 8.32], [3.57, 12.36, 8.79], [5.36, 8.44, 9.17], [5.34, 10.87, 9.86], [3.57, 6.92, 10.15], [3.55, 9.44, 10.85], [3.55, 11.86, 11.34], [5.34, 7.92, 11.48], [3.59, 6.61, 12.62], [5.21, 10.33, 12.62], [5.34, 7.92, 13.76], [3.55, 11.86, 13.9], [3.55, 9.44, 14.4], [3.57, 6.92, 15.09], [5.34, 10.87, 15.38], [5.37, 8.44, 16.07], [3.57, 12.36, 16.45], [3.57, 9.9, 16.93], [3.58, 7.43, 17.52], [5.36, 11.38, 17.9], [5.36, 8.92, 18.49], [1.79, 6.43, 18.94], [3.57, 10.39, 19.4], [3.58, 7.94, 19.99], [5.36, 11.89, 20.36], [5.36, 9.4, 20.97], [5.36, 6.96, 21.43], [3.58, 10.87, 21.81], [3.58, 8.45, 22.53], [5.36, 12.4, 22.8], [1.79, 3.96, 12.62]], "top_of_the_easiest_route_A": [[0.0, 8.95, 0.0], [1.79, 12.72, 0.0], [0.0, 11.37, 1.13], [1.79, 7.45, 1.27], [1.79, 9.88, 1.74], [1.79, 9.88, 23.51], [1.79, 7.45, 23.97], [0.0, 11.37, 24.11], [1.79, 2.5, 0.0], [3.58, 6.27, 0.0], [1.79, 4.93, 1.13], [3.58, 1.01, 1.27], [3.58, 3.43, 1.74], [3.58, 3.43, 23.51], [3.58, 1.01, 23.97], [1.79, 4.93, 24.11], [3.58, 8.95, 0.0], [5.36, 12.72, 0.0], [3.58, 11.37, 1.13], [5.36, 7.45, 1.27], [5.36, 9.88, 1.74], [5.36, 9.88, 23.51], [5.36, 7.45, 23.97], [3.58, 11.37, 24.11], [1.79, 12.4, 2.45], [0.0, 8.45, 2.71], [-0.0, 10.87, 3.44], [1.79, 6.96, 3.81], [1.79, 9.4, 4.28], [1.78, 11.88, 4.89], [0.0, 7.94, 5.25], [-0.0, 10.38, 5.87], [-1.79, 6.43, 6.29], [1.79, 8.92, 6.76], [1.78, 11.37, 7.38], [0.0, 7.44, 7.71], [-0.0, 9.9, 8.38], [-0.01, 12.33, 8.84], [1.81, 8.44, 9.16], [1.86, 10.81, 9.95], [0.0, 7.0, 10.16], [0.01, 9.39, 10.91], [-0.01, 11.73, 11.34], [1.91, 8.06, 11.48], [-0.0, 7.0, 12.62], [1.81, 10.41, 12.61], [1.89, 8.09, 13.77], [0.01, 11.8, 13.9], [-0.01, 9.43, 14.33], [-0.01, 7.02, 15.08], [1.87, 10.83, 15.28], [1.81, 8.47, 16.08], [0.0, 12.36, 16.42], [0.0, 9.93, 16.87], [-0.0, 7.47, 17.52], [1.79, 11.39, 17.86], [1.8, 8.94, 18.48], [-1.79, 6.46, 18.95], [0.0, 10.4, 19.37], [0.0, 7.95, 19.99], [1.78, 11.9, 20.36], [1.79, 9.42, 20.96], [1.79, 6.97, 21.43], [0.0, 10.88, 21.8], [0.0, 8.46, 22.53], [1.79, 12.4, 22.79], [3.58, 5.95, 2.45], [1.79, 2.0, 2.71], [1.79, 4.43, 3.44], [3.57, 0.51, 3.81], [3.58, 2.96, 4.28], [3.58, 5.43, 4.89], [1.78, 1.49, 5.25], [1.79, 3.94, 5.86], [-0.0, -0.03, 6.32], [3.57, 2.47, 6.75], [3.58, 4.92, 7.38], [1.78, 0.97, 7.72], [1.77, 3.45, 8.35], [1.77, 5.92, 8.76], [3.56, 1.98, 9.15], [3.47, 4.33, 9.99], [1.81, 0.44, 10.12], [1.51, 3.09, 11.2], [1.75, 5.57, 11.32], [3.44, 1.64, 11.46], [1.8, 0.08, 12.6], [3.52, 3.97, 12.64], [3.45, 1.63, 13.75], [1.78, 5.6, 13.96], [1.64, 3.12, 14.29], [1.8, 0.46, 15.11], [3.53, 4.43, 15.31], [3.55, 2.03, 16.07], [1.79, 5.96, 16.48], [1.77, 3.5, 16.9], [1.78, 1.01, 17.52], [3.58, 4.95, 17.87], [3.57, 2.5, 18.48], [0.0, 0.0, 18.93], [1.79, 3.97, 19.39], [1.79, 1.51, 19.99], [3.58, 5.45, 20.36], [3.58, 2.97, 20.96], [3.57, 0.52, 21.43], [1.79, 4.44, 21.8], [1.79, 2.01, 22.53], [3.58, 5.96, 22.79], [5.36, 12.4, 2.45], [3.58, 8.45, 2.71], [3.57, 10.87, 3.44], [5.36, 6.95, 3.82], [5.36, 9.41, 4.28], [5.36, 11.89, 4.87], [3.58, 7.93, 5.25], [3.57, 10.39, 5.86], [1.79, 6.43, 6.29], [5.36, 8.92, 6.76], [5.36, 11.38, 7.32], [3.58, 7.42, 7.72], [3.59, 9.91, 8.35], [3.59, 12.37, 8.76], [5.36, 8.43, 9.18], [5.38, 10.96, 9.81], [3.54, 6.86, 10.12], [3.77, 9.54, 11.05], [3.62, 12.03, 11.3], [5.34, 7.66, 11.41], [3.56, 6.52, 12.63], [5.38, 11.0, 12.68], [5.41, 7.76, 13.77], [3.59, 12.04, 13.95], [3.79, 9.55, 14.12], [3.58, 6.94, 15.1], [5.35, 10.99, 15.43], [5.37, 8.47, 16.05], [3.58, 12.4, 16.48], [3.59, 9.93, 16.88], [3.59, 7.45, 17.52], [5.36, 11.41, 17.92], [5.36, 8.95, 18.48], [1.79, 6.46, 18.95], [3.57, 10.41, 19.38], [3.58, 7.95, 19.99], [5.36, 11.9, 20.37], [5.36, 9.42, 20.96], [5.36, 6.96, 21.43], [3.57, 10.88, 21.8], [3.58, 8.46, 22.53], [5.36, 12.4, 22.8], [-0.24, 2.73, 12.52]]}, "run_times": ["search for forms and paths on the learned potential PET-MAD, 12 runs (108 to 151 atoms): 2 to 241 s each on 8 vCPUs (AMD EPYC, Intel Xeon).", "search for forms and paths on the learned potential PET-MAD (151 atoms): 1,610 s on 16 vCPUs (AMD EPYC).", "force constants on the learned potential PET-MAD, from which DFT's optimiser starts, 14 runs (150 to 151 atoms): 50 to 95 s each on 8 vCPUs (AMD EPYC, Intel Xeon).", "r²SCAN relaxations of forms, paths and saddles in the DFT code, 6 runs (150 to 151 atoms): 108 to 1,457 s each on 16 vCPUs (AMD EPYC, AMD EPYC 9755, Intel Xeon 6975P-C).", "r²SCAN single point, with a search for lower electronic states, in the DFT code, 2 runs (108 to 150 atoms): 371 to 1,077 s each on 16 vCPUs (AMD EPYC, Intel Xeon 6975P-C).", "PBEsol stresses of the perfect crystal, for its lattice, in the DFT code (1 atoms): 4 s on 16 vCPUs (AMD EPYC).", "PBEsol single point, with a search for lower electronic states, in the DFT code, 2 runs (150 atoms): 395 to 945 s each on 16 vCPUs (AMD EPYC, Intel Xeon Platinum 8488C).", "RPBE stresses of the perfect crystal, for its lattice, in the DFT code (1 atoms): 5 s on 16 vCPUs (AMD EPYC).", "RPBE single point, with a search for lower electronic states, in the DFT code, 2 runs (150 atoms): 380 to 591 s each on 16 vCPUs (AMD EPYC, Intel Xeon 6975P-C).", "r²SCAN relaxations of forms, paths and saddles in the DFT code, 11 runs (151 atoms): 12 to 70 s each on one H100.", "r²SCAN single point, with a search for lower electronic states, in the DFT code, 14 runs (108 to 151 atoms): 36 to 56 s each on one H100.", "PBEsol single point, with a search for lower electronic states, in the DFT code, 5 runs (151 atoms): 24 to 30 s each on one H100.", "RPBE single point, with a search for lower electronic states, in the DFT code, 5 runs (151 atoms): 26 to 45 s each on one H100.", "r²SCAN single point, with a search for lower electronic states, in the DFT code (150 atoms): 49 s on one H200.", "r²SCAN relaxations of forms, paths and saddles in the DFT code, 3 runs (108 to 109 atoms): 204 to 756 s each on 8 vCPUs (AMD EPYC, Intel Xeon).", "PBEsol single point, with a search for lower electronic states, in the DFT code, 4 runs (108 to 109 atoms): 364 to 705 s each on 8 vCPUs (AMD EPYC, AMD EPYC 9755, Intel Xeon).", "RPBE single point, with a search for lower electronic states, in the DFT code, 4 runs (108 to 109 atoms): 389 to 786 s each on 8 vCPUs (AMD EPYC, AMD EPYC 9755)."]}